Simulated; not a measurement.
{"formula": "Ra2OIF", "space_group": "C2/m", "property": "band gap", "method": {"name": "HSE06, without phonons or spin–orbit coupling, but for the values that name the coupling", "program": "dft", "known_error": "In our tests on 150 semiconductors to which it gave 1 to 4 eV, HSE06 missed the measured gap by 0.3 eV on average, and was up to about 1 eV too narrow in ionic ones."}, "notes": ["The change that spin–orbit coupling makes to the gap is from HSE06 made self-consistent with it.", "In our tests on 16 gaps under 4 eV, HSE06 with the coupling was 0.2 eV narrower than measured on average, and it can be 1 eV narrower in an ionic crystal.", "Coordinates of k are in the reciprocal axes of the conventional cell.", "The remaining notes are on the crystal's structure and ground state.", "Nearly all the compounds of Ra from which the hull is built are copies of like elements' compounds, so a missing competing phase is likelier than usual."], "structure": {"cell": {"a": 14.601, "b": 4.456, "c": 10.944, "beta": 120.28}, "sites": [["Ra", "4i", 0.0377, 0, 0.3064], ["Ra", "4i", 0.3478, 0, 0.9384], ["O", "4i", 0.4668, 0, 0.8229], ["I", "4i", 0.33, 0, 0.3643], ["F", "4i", 0.1528, 0, 0.9293]], "relaxed_in": "r²SCAN+rVV10", "starting_structure": "a guess, made by putting other elements into another crystal's structure, with its cell estimated from like compounds, by learned potentials and a fit to DFT's volumes"}, "values": {"band_gap_eV": 3.77, "gap_type": "indirect", "valence_top_at": "zone-boundary point k = (0.5, 0.5, 0)", "conduction_bottom_at": "Γ", "least_direct_gap_eV": 3.97, "least_direct_gap_at": "Γ", "band_gap_with_spin_orbit_eV": 3.7, "least_direct_gap_with_spin_orbit_eV": 3.91}, "ground_state": {"method": "r²SCAN+rVV10", "program": "dft", "energy_above_hull_meV_per_atom": 0, "band_gap_eV": 2.87, "band_gap_with_spin_orbit_eV": 2.83, "magnetic_order": "none"}, "run_times": {"this_property": ["HSE06 single point with band energies (10 atoms, 30 k-points, bands at 4 k-points): 25 s on 32 vCPUs (Intel Xeon).", "HSE06 single point with band energies (10 atoms, 24 k-points, bands at 2 k-points): 19 s on 16 vCPUs (Intel Xeon).", "HSE06+SOC single point with band energies (10 atoms, 24 k-points, bands at 2 k-points): 52 min on 32 vCPUs (Intel Xeon).", "Together these used 28 vCPU-hours."]}}